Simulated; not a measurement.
{"formula": "BiNi2Te3", "space_group": "C2/m", "property": "orbital make-up of the electronic states", "method": {"name": "r²SCAN+rVV10, with Löwdin's projections of the states", "program": "our DFT code", "known_error": "In our tests on 61 crystals, our DFT code and VASP agreed within 0.05 eV on a centre and 1 point on a share nine times in ten, but another choice of orbitals often changes a share by 10 to 60% of itself, and typically moves a centre by 0.1 eV, or by 0.3 for an early metal's d and 0.7 for a metal's p."}, "notes": ["Our DFT code projects the states on free atoms' orbitals, made orthogonal by Löwdin's method, and our own script averages over energy, so counts and shares are approximate.", "A shell's centre is the mean energy of the middle 80% of its filled states, over all its element's atoms, and its marks are the means around their 10% and 90% points. Its count includes its share of the bonds, so a formally empty shell has one too.", "Energies are from the Fermi level, and states are counted down to −12 eV, or −17 for Bi 6s, Bi 6p, Te 5s and Te 5p. A shell may have gaps between its marks, so its centre is a mean and needn't be a level. Weight in a distant band can pull a mark far out, and the centre too.", "Densities of states are of both spins, and are converged to about 5%, except beside narrow peaks and in dips. Those at the Fermi level are averaged over about 0.1 eV, so beside a steep edge they take in its tail.", "The rest of the states lies in shells that aren't named, such as most elements' outer s, or in no orbital, as between the atoms. Most metals' empty p shells aren't projected on, so their neighbours' counts and shares take in part of that weight.", "These states are calculated without spin–orbit coupling, which would split Bi 6p and Te 5p."], "values": {"filled_shells": {"Bi 6s": {"electrons_per_atom": 1.9, "centre_eV": -11.12, "lower_mark_eV": -13.0, "upper_mark_eV": -6.6}, "Bi 6p": {"electrons_per_atom": 3.0, "centre_eV": -3.29, "lower_mark_eV": -7.2, "upper_mark_eV": -0.9}, "Ni 3d": {"electrons_per_atom": 8.9, "centre_eV": -2.43, "lower_mark_eV": -3.9, "upper_mark_eV": -1.4}, "Te 5s": {"electrons_per_atom": 1.9, "centre_eV": -11.8, "lower_mark_eV": -13.2, "upper_mark_eV": -7.6}, "Te 5p": {"electrons_per_atom": 4.2, "centre_eV": -3.58, "lower_mark_eV": -5.9, "upper_mark_eV": -1.0}}, "states_at_the_fermi_level_per_eV_per_atom": 0.35, "mean_states_per_eV_per_atom_in_ranges_from_the_fermi_level": {"−1.5 to 0 eV": 0.57, "−0.3 to 0 eV": 0.34, "0 to 0.3 eV": 0.46, "0 to 1.5 eV": 0.54}, "shares_at_the_fermi_level_percent": {"Te 5p": 48, "Ni 3d": 30, "Bi 6p": 15, "Te 5s": 3, "Bi 6s": 1, "the rest": 4}, "states_at_the_fermi_level_per_eV_per_atom_of_its_element": {"Bi 6s": 0.015, "Bi 6p": 0.31, "Ni 3d": 0.32, "Te 5s": 0.018, "Te 5p": 0.34}}, "structure": {"cell": {"a": 12.873, "b": 3.85, "c": 12.732, "beta": 117.04}, "sites": [["Bi", "4i", 0.1072, 0, 0.2324], ["Ni", "4i", 0.1254, 0, 0.8841], ["Ni", "4i", 0.3701, 0, 0.6132], ["Te", "4i", 0.1509, 0, 0.5266], ["Te", "4i", 0.3525, 0, 0.9745], ["Te", "4i", 0.4101, 0, 0.2608]], "relaxed_in": "r²SCAN+rVV10", "starting_structure": "a guess, made by putting other elements into another crystal's structure, and relaxing or resizing it with learned potentials"}, "ground_state": {"method": "r²SCAN+rVV10", "program": "our DFT code", "energy_above_hull_meV_per_atom": 0, "magnetic_order": "none"}, "notes_on_the_results": {"notes": ["Within 1.5 eV of the Fermi level the density of states, per eV and atom and averaged over about 0.1 eV, is highest (0.90) at −1.40 eV. Within 1.5 eV of the Fermi level it is lowest (0.34) at −0.10 eV."]}, "run_times": {"this_property": ["Our DFT code, r²SCAN+rVV10 single point with density of states (12 atoms, 10×10×10 k-mesh, 18×18×18 k-mesh for the density of states): 4.1 min on 16 vCPUs (AMD EPYC)."]}}